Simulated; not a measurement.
{"property": "nucleation of a metal on a surface: a small cluster, flat against heaped", "metal": "Ir", "atoms": 3, "substrate": "bare ZrN(100)", "series": ["Ir clusters on bare ZrN(100), by the number of atoms", "Clusters of 3 atoms on bare ZrN(100), by the metal", "Clusters of 3 Ir atoms, by the substrate"], "slab": "The slab was cut from the bulk crystal, with 4 atomic layers. The lowest 2 are held at the bulk's places. Its cell has 104 atoms. ", "method": "Plane-wave PAW DFT, with a dipole correction, a 3×3 k-mesh and 0.15 eV of Gaussian smearing, from which the energies are extrapolated to none. r²SCAN+rVV10 (cutoff 570 eV) chose the structures. RPBE (510 eV) and PBEsol (510 eV) relaxed those again wherever they give a value, with no wider search. All are on r²SCAN+rVV10's lattice. In the DFT code each final energy had a search for lower electronic states with collinear spins, which doesn't try every magnetic order. There is no spin–orbit, zero-point or thermal term, and no vibrations were calculated. The free atom is in each method's lowest state, which needn't be the real atom's.", "search": "The learned potentials PET-MAD-S v1.6.0 and PET-OMat-S v1.0.0 (with D3) and a third one relaxed 370 random, grown and altered starts, and any that split or came within 4.3 Å of its periodic image was dropped. r²SCAN+rVV10 at 450 eV on a 2×2 k-mesh shifted off Γ began to relax 13 of their low structures, and went on with 3, of which 3 had the full settings. A potential also chose some of the relaxations' steps, but every structure here ends on DFT's own forces (at most 0.06 eV/Å, or 0.08 in the other relaxed methods).", "definitions": "A cluster is heaped if an atom sits on top of others, or stands over 1.2 Å above one and clearly further from the slab, so an upright one counts. Any other is called flat, and can be tilted, puckered or even three-dimensional. Either may be a saddle. One under which a bond of the slab has parted counts apart, as reacted. Reactions, alloying and defects weren't searched for. But for their difference, the energies are of the lower of flat and heaped, and a positive binding is a gain.", "known_errors": "This method missed our own marks against measurements. In r²SCAN+rVV10, dimers' binding on metals had a median error of 47% (0.09 eV; always guessing the measured median gives 34%), too strong in 6 of 14, with the right sign in 10 of 11 changes over 0.1 eV. Lone atoms' binding, nearly all on metals, had a median error of 26% (0.53 eV; always guessing the measured median gives 15%), too strong in 21 of 26, with the right sign in 48 of 62 changes over 0.1 eV. Whether the flat cluster of six is the lower gave the observed wetting in 50 of 59 pairs, and wrongly said 'wets' in 9 and 'does not wet' in 0, while guessing that metals alone are wetted gets 50. No nitride, silica or passivated face was among these. A search of twice the effort from another seed, on 25 random pairs of this sort, ended over 0.1 eV lower for 8 of 129 structures and as much higher for 1 (by at most 1.2 eV, or 11% of that one's binding against free atoms). It found 6 forms that the first hadn't, and missed 3. With a denser mesh (and a metal one layer thicker) or a wider sheet, the binding per atom of 12 clusters of four against free atoms moved by at most 0.09 eV (2%). Heaped less flat moved by at most 0.11 eV (10% of its mean size), but for one case whose new search missed the lowest heap, by 2.0 eV.", "doubts": ["Some of these results are doubtful; see the notes after them."], "energies_eV": {"heaped less flat, for the whole cluster (positive if flat is lower)": {"r²SCAN+rVV10": -0.22, "RPBE": -0.58, "PBEsol": -0.07}, "binding per atom, against lone adatoms": {"r²SCAN+rVV10": 0.45, "RPBE": 0.56, "PBEsol": 0.62}, "binding of the last atom, against a lone adatom": {"r²SCAN+rVV10": 0.78, "RPBE": 1.12, "PBEsol": 0.91}, "energy per atom over the bulk metal": {"r²SCAN+rVV10": 1.38, "RPBE": 1.14, "PBEsol": 1.57}, "binding per atom, against free atoms": {"r²SCAN+rVV10": 6.2, "RPBE": 5.39, "PBEsol": 6.8}}, "agreement_on_the_sign": {"heaped less flat, for the whole cluster (positive if flat is lower)": "all 3 methods agree", "binding per atom, against lone adatoms": "all 3 methods agree"}, "structures_in_r²SCAN+rVV10": {"surface_cell_ang": [[11.67, 0.0], [0.0, 11.67]], "flat": {"shape": "a line", "raised_atoms": 0, "distances_between_neighbours_ang": [2.65, 2.65], "each_atom's_nearest_in_the_slab_ang": ["N 1.99", "N 2.01", "N 2.01"], "heights_over_the_clean_slab's_highest_atom_but_H_ang": [1.75, 1.71, 1.71], "largest_move_of_a_slab_atom_but_H_ang": 0.24, "bader_charge_e": -1.98, "atoms'_Hirshfeld_moments_muB": [0.4, 0.2, 0.2], "moment_of_the_cell_muB": 0.5, "work_function_eV": 3.64, "binding_within_the_cluster_lifted_off_and_frozen_eV": 5.91, "binding_of_that_frozen_cluster_to_the_slab_eV": 12.47, "distance_to_its_periodic_image_ang": 7.8, "atoms_from_its_middle_ang": ["Ir 0.00 0.00 0.03", "Ir 2.20 -1.47 -0.01", "Ir -2.20 1.47 -0.01"], "nearest_slab_atoms_ang": ["N 0.00 0.00 -1.96", "N -2.75 1.84 -1.91", "N 2.75 -1.84 -1.91", "Zr 2.28 0.51 -1.71", "Zr -2.28 -0.51 -1.71", "Zr -0.41 2.30 -1.72", "Zr 0.41 -2.30 -1.72", "Zr 4.96 -1.37 -1.78", "Zr -4.96 1.37 -1.78", "Zr 3.16 -4.06 -1.79", "Zr -3.16 4.06 -1.79"]}, "heaped": {"shape": "planar", "raised_atoms": 1, "distances_between_neighbours_ang": [2.39, 2.39, 2.8], "each_atom's_nearest_in_the_slab_ang": ["N 2.01", "Zr 3.98", "N 2.01"], "heights_over_the_clean_slab's_highest_atom_but_H_ang": [1.7, 3.63, 1.7], "largest_move_of_a_slab_atom_but_H_ang": 0.29, "bader_charge_e": -1.86, "atoms'_Hirshfeld_moments_muB": [0.0, 0.0, 0.0], "moment_of_the_cell_muB": 0.0, "work_function_eV": 3.53, "binding_within_the_cluster_lifted_off_and_frozen_eV": 7.61, "binding_of_that_frozen_cluster_to_the_slab_eV": 10.98, "distance_to_its_periodic_image_ang": 9.5, "atoms_from_its_middle_ang": ["Ir -0.77 -1.17 -0.64", "Ir -0.01 0.01 1.29", "Ir 0.78 1.16 -0.64"], "nearest_slab_atoms_ang": ["N 0.93 1.38 -2.63", "N -0.91 -1.39 -2.63", "Zr -1.37 0.92 -2.34", "Zr 1.39 -0.93 -2.34", "Zr 0.47 3.56 -2.33", "Zr -3.11 -1.80 -2.33", "Zr -0.44 -3.58 -2.33", "Zr 3.13 1.79 -2.33"]}}, "lone_adatom": {"binding_against_the_free_atom_eV": {"r²SCAN+rVV10": 5.75, "RPBE": 4.83, "PBEsol": 6.19}, "in_r²SCAN+rVV10": {"each_atom's_nearest_in_the_slab_ang": ["N 2.02"], "heights_over_the_clean_slab's_highest_atom_but_H_ang": [1.71], "largest_move_of_a_slab_atom_but_H_ang": 0.31, "bader_charge_e": -1.05, "atoms'_Hirshfeld_moments_muB": [0.9], "moment_of_the_cell_muB": 0.9, "work_function_eV": 3.02}}, "free_atom's_unpaired_electrons": {"r²SCAN+rVV10": 3.0, "RPBE": 3.0, "PBEsol": 3.0}, "bulk_metal_cohesive_energy_eV": {"r²SCAN+rVV10": 7.58, "RPBE": 6.53, "PBEsol": 8.38}, "clean_slab_in_r²SCAN+rVV10": {"work_function_eV": 2.29}, "other_runs": "Those of the lone adatom, the clean slab and the other references are in this pair's record of two atoms, and each smaller cluster's in its own.", "notes_on_the_results": {"doubts": ["The program questioned the state or energy of the heaped cluster of 2 in r²SCAN+rVV10 (density_in_vacuum), the heaped cluster of 2 in RPBE (density_in_vacuum), the heaped cluster in r²SCAN+rVV10 (density_in_vacuum) and the heaped cluster in RPBE (density_in_vacuum)."]}, "run_times": ["relaxations with a learned potential, and not DFT, 4 runs (107 atoms): 1 to 13 s each on one shared H100.", "search for a cluster's structures on the learned potential PET-MAD-S v1.6.0 (107 atoms): 345 s on 8 vCPUs (AMD EPYC).", "search for a cluster's structures on the learned potential PET-OMat-S v1.0.0 (107 atoms): 336 s on 8 vCPUs (AMD EPYC).", "r²SCAN+rVV10 points of a first look at a cluster, in the DFT code, 9 runs (107 atoms): 128 to 630 s each on 16 vCPUs (AMD EPYC, Intel Xeon).", "r²SCAN+rVV10 points of a first look at a cluster (first steps chosen on PET-MAD-S v1.6.0, corrected to them), in the DFT code, 2 runs (107 atoms): 212 to 234 s each on 16 vCPUs (AMD EPYC, Intel Xeon).", "r²SCAN+rVV10 points of a first look at a cluster (first steps chosen on PET-OMat-S v1.0.0, corrected to them), in the DFT code, 2 runs (107 atoms): 136 to 219 s each on 16 vCPUs (AMD EPYC, Intel Xeon).", "r²SCAN+rVV10 points that relax a cluster, with the search for lower states (first steps chosen on PET-MAD-S v1.6.0, corrected to them), in the DFT code, 2 runs (107 atoms): 1,561 to 3,035 s each on 32 vCPUs (Intel Xeon).", "r²SCAN+rVV10 points that relax a cluster, with the search for lower states, in the DFT code (107 atoms): 1,647 s on 32 vCPUs (AMD EPYC).", "RPBE points that relax a cluster, with the search for lower states (first steps chosen on PET-MAD-S v1.6.0, corrected to them), in the DFT code (107 atoms): 451 s on 32 vCPUs (AMD EPYC).", "PBEsol points that relax a cluster, with the search for lower states (first steps chosen on PET-MAD-S v1.6.0, corrected to them), in the DFT code (107 atoms): 637 s on 32 vCPUs (AMD EPYC).", "r²SCAN+rVV10 single points of a cluster lifted off its slab, with the search for lower states, in the DFT code, 2 runs (3 atoms): 535 to 649 s each on 8 vCPUs (Intel Xeon).", "RPBE points that relax a cluster, with the search for lower states, in the DFT code (107 atoms): 362 s on 32 vCPUs (AMD EPYC).", "PBEsol points that relax a cluster, with the search for lower states, in the DFT code (107 atoms): 257 s on 32 vCPUs (AMD EPYC)."]}